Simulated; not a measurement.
{"formula": "AgOsF6", "space_group": "R-3", "property": "orbital make-up of the electronic states", "method": {"name": "r²SCAN, with Löwdin's projections of the states", "program": "our DFT code", "known_error": "In our tests on 61 crystals, our DFT code and VASP agreed within 0.05 eV on a centre and 1 point on a share nine times in ten, but another choice of orbitals often changes a share by 10 to 60% of itself, and typically moves a centre by 0.1 eV, or by 0.3 for an early metal's d and 0.7 for a metal's p."}, "notes": ["Our DFT code projects the states on free atoms' orbitals, made orthogonal by Löwdin's method, and our own script averages over energy, so counts and shares are approximate.", "A shell's centre is the mean energy of the middle 80% of its filled states, over all its element's atoms, and its marks are the means around their 10% and 90% points. Its count includes its share of the bonds, so a formally empty shell has one too.", "What a shell has below the lowest energy that is counted, as in the 2s bands of N, O and F, is left out, so its count can be short.", "Energies are from the valence-band top, and states are counted down to −12 eV. A shell may have gaps between its marks, so its centre is a mean and needn't be a level. Weight in a distant band can pull a mark far out, and the centre too.", "The shares of the highest filled and the lowest empty state are means over any states that are degenerate with them. Those within 0.3 eV can differ, since a flatter band nearby can outweigh that state.", "The rest of the states lies in shells that aren't named, such as most elements' outer s, or in no orbital, as between the atoms. Most metals' empty p shells aren't projected on, so their neighbours' counts and shares take in part of that weight.", "These states are calculated without spin–orbit coupling, which would split Os 5d.", "The remaining notes are on the crystal's structure and ground state.", "With spin–orbit coupling a gap in r²SCAN is usually too narrow, so it needn't be nearer the real one than the gap without.", "The magnetic orders were compared without spin–orbit coupling, which is strong on Os, and can change which is lowest.", "r²SCAN can choose the wrong magnetic order, or give one to a crystal that really has none."], "caution": "The crystal's structure or ground state is in some doubt; see the notes after the results.", "structure": {"cell": {"a": 5.224, "c": 15.421}, "sites": [["Ag", "3a", 0, 0, 0], ["Os", "3b", 0, 0, 0.5], ["F", "18f", 0.0201, 0.3037, 0.4284]], "relaxed_in": "r²SCAN", "starting_structure": "a guess, made by putting other elements into another crystal's structure, and relaxing or resizing it with learned potentials"}, "values": {"filled_shells": {"Ag 4d": {"electrons_per_atom": 9.9, "centre_eV": -0.85, "lower_mark_eV": -2.0, "upper_mark_eV": -0.3}, "Os 5d": {"electrons_per_atom": 5.0, "centre_eV": -4.77, "lower_mark_eV": -7.5, "upper_mark_eV": -0.5}, "F 2p": {"electrons_per_atom": 5.5, "centre_eV": -4.63, "lower_mark_eV": -7.0, "upper_mark_eV": -2.8}}, "shares_within_0.3_eV_of_the_valence_band_top_percent": {"Ag 4d": 60, "F 2p": 23, "Os 5d": 16, "the rest": 2}, "shares_within_0.3_eV_of_the_conduction_band_bottom_percent": {"Os 5d": 69, "F 2p": 27, "Ag 4d": 1, "the rest": 2}, "shares_of_the_highest_filled_state_percent": {"Ag 4d": 45, "F 2p": 30, "Os 5d": 24, "the rest": 1}, "shares_of_the_lowest_empty_state_percent": {"Os 5d": 71, "F 2p": 26, "the rest": 2}}, "ground_state": {"method": "r²SCAN", "program": "our DFT code", "energy_above_hull_meV_per_atom": 0, "magnetic_order": "antiferromagnetic"}, "notes_on_the_results": {"notes": ["The remaining notes are on the crystal's structure and ground state.", "The crystal's relaxation began in space group P-1 with 8 atoms in the primitive cell, and ended within 0.03 Å of the higher symmetry of space group R-3.", "Without a U, the gap in r²SCAN of a compound with moments on an open d shell can be several times too narrow."]}, "run_times": {"this_property": ["Our DFT code, r²SCAN single point with density of states (16 atoms, 100 k-points, 770-point k-mesh for the density of states, spin-polarised): 95 s on 16 vCPUs (AMD EPYC)."]}}